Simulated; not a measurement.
{"formula": "RaC2O4·H2O", "space_group": "C2/m", "property": "effective masses", "method": {"name": "r²SCAN without spin–orbit coupling or phonons, as the bare bands' conductivity masses, averaged over each edge's carriers at 300 K", "program": "The DFT code and BoltzTraP2 26.3.1"}, "notes": ["A carrier's mass is the harmonic mean over directions.", "The distance to the next band is the least at one k-point, among the states within 0.1 eV of the edge.", "Coordinates of k are in the reciprocal axes of the conventional cell.", "The remaining notes are on the crystal's structure and ground state.", "Nearly all the compounds of Ra from which the hull is built are copies of like elements' compounds, so a missing competing phase is likelier than usual.", "The gap in r²SCAN is typically 20 to 30% too narrow, by our tests."], "caution": "Some of these results are doubtful; see the notes after them.", "values": {"electron_mass_mₑ": 2.8, "electron_masses_by_direction_mₑ": {"at 3° from a": 2.5, "along b": 2.5, "at 3° from the normal to the ab plane": 3.6}, "electron_density_of_states_mass_mₑ": 2.6, "effective_density_of_conduction_states_at_300_K_per_cm3": 1.1e+20, "conduction_bottom_at": "zone-boundary point k = (1, 0, −0.5)", "distance_to_the_next_conduction_band_eV": 0.37, "hole_mass_mₑ": 3.5, "hole_masses_by_direction_mₑ": {"along b": 1.5, "at 10° from c": 6.3, "at 10° from the normal to the bc plane": 45}, "hole_density_of_states_mass_mₑ": 8.6, "effective_density_of_valence_states_at_300_K_per_cm3": 6.3e+20, "valence_top_at": "zone-boundary point k = (0.5, 0.5, −0.5)", "distance_to_the_next_valence_band_eV": 0.0}, "structure": {"cell": {"a": 10.464, "b": 8.018, "c": 7.049, "beta": 122.44}, "sites": [["Ra", "4i", 0.217, 0, 0.3177], ["H", "8j", 0.0484, 0.3989, 0.8296], ["C", "8j", 0.1365, 0.0981, 0.7617], ["O", "4i", 0.4755, 0, 0.2607], ["O", "8j", 0.0883, 0.167, 0.8719], ["O", "8j", 0.1823, 0.1686, 0.6505]], "relaxed_in": "r²SCAN", "starting_structure": "a guess, made by putting other elements into another crystal's structure, with its cell estimated from like compounds, by learned potentials and a fit to DFT's volumes"}, "ground_state": {"method": "r²SCAN", "program": "dft", "energy_above_hull_meV_per_atom": 44, "magnetic_order": "none"}, "notes_on_the_results": {"on_the_method": {"known_error": "We have no test on bands as narrow as its holes', whose masses depend strongly on the functional, and whose real carriers often hop as small polarons, while in our tests the electrons' masses of 12 semiconductors were 8% off HSE06's."}}, "run_times": {"this_property": ["r²SCAN single point with band energies, 5 runs (20 atoms, 45 k-points): from 11 s (bands at 72 k-points) to 41 s (bands at 289 k-points) on 16 vCPUs (Intel Xeon), summing to 2.6 min.", "BoltzTraP2, band interpolation and Boltzmann transport (20 atoms, 6 bands, 595 irreducible k-points): 7 s on 4 vCPUs (Intel Xeon).", "Together these used 43 vCPU-minutes."]}}